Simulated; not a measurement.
{"series": "Selective deposition: each precursor on a layer of pyridine on bare W(110)", "what_changes": "the precursor", "about": "These values are gathered from the members' own records, and the series may have further members that aren't given here. A pair of members is compared in the methods that have both. The methods disagree on it if two put it in opposite orders, each by more than any stated margin, and it's otherwise too close to tell if one is within that margin. Signs are counted likewise. A percentage is null where the mean size is within the margin. Agreement between methods doesn't show that they're right.", "quantities": [{"quantity": "the whole precursor's adsorption energy on the full layer, in eV", "methods_and_checks": ["Plane-wave PAW DFT on slabs in the DFT code. Learned potentials proposed the structures, r²SCAN+rVV10 converged them, and any other method is a single point on those. Energies have no zero-point terms. Each member has the fastest of its searched reactions, by transition-state theory at 250 °C and 10 Pa, so the sort can change along the series. A product can fall back until its by-product leaves, or until a further step uses it up, which is assumed to take a second. An H atom that splits off an arriving molecule on a metal is assumed not to return. The layer is one packing in a small periodic cell, on an ideal slab, and a missing molecule repeats in every cell. A real layer has a range of gaps, and boundaries and dirt, and can spread aside to make room. A co-reactant can also change it, as by hydrolysing a silane's remaining ligands. So these numbers don't say whether a real film grows. No barrier in a layer has been checked against a measurement. Forty cases on layers were searched again, from another seed and with twice the effort. In r²SCAN+rVV10, 76 bound states moved by 0.06 eV on average (5% of the binding), and three were lower by 0.2 to 0.9 eV. 126 reactions' tops moved by 0.15 eV (13% of their mean distance from the gas's level): 12 were lower by 0.2 to 1.3 eV, and 14 higher by 0.2 to 1.0. So the fastest rate at 250 °C moved over a hundredfold on 17 of 75 faces. Both searches share their potentials and their rules for sites, and can miss the same path. These are calculated steps on ideal slabs, and no forecast of whether or where a film grows, even where the methods agree. A rule that we built on such steps called 22 of 50 published cases of selective deposition rightly (44%), where always saying “no selectivity” gets 25."], "members": [{"member": "Hf(MeCp)₂Me(OMe) [methoxo(methyl)bis(methylcyclopentadienyl)hafnium]", "r²SCAN+rVV10": -0.71, "rev-vdW-DF2": -0.6, "optB88-vdW": -0.88}, {"member": "Hf(NEtMe)₄ [tetrakis(ethylmethylamido)hafnium]", "r²SCAN+rVV10": -0.75, "rev-vdW-DF2": -0.62, "optB88-vdW": -0.94}, {"member": "Hf(OtBu)₄ [tetrakis(tert-butoxo)hafnium]", "r²SCAN+rVV10": -0.94, "rev-vdW-DF2": -0.79, "optB88-vdW": -1.24}, {"member": "HfCl₄ [hafnium tetrachloride]", "r²SCAN+rVV10": -1.07, "rev-vdW-DF2": -0.75, "optB88-vdW": -0.83}, {"member": "HfCp(NMe₂)₃ [(cyclopentadienyl)tris(dimethylamido)hafnium]", "r²SCAN+rVV10": -0.71, "rev-vdW-DF2": -0.6, "optB88-vdW": -0.87}, {"member": "HfCp₂Me₂ [bis(cyclopentadienyl)dimethylhafnium]", "r²SCAN+rVV10": -0.69, "rev-vdW-DF2": -0.58, "optB88-vdW": -0.82}, {"member": "HfI₄ [hafnium tetraiodide]", "r²SCAN+rVV10": -0.49, "rev-vdW-DF2": -0.43, "optB88-vdW": -0.62}, {"member": "Mo(NtBu)₂(NMe₂)₂ [bis(tert-butylimido)bis(dimethylamido)molybdenum]", "r²SCAN+rVV10": -0.74, "rev-vdW-DF2": -0.62, "optB88-vdW": -0.97}, {"member": "MoCl₅ [molybdenum pentachloride]", "note": "It's held by a transfer of charge, with no bond, and so this depends on its coverage.", "r²SCAN+rVV10": -2.27, "rev-vdW-DF2": -1.79, "optB88-vdW": -2.05}, {"member": "MoF₆ [molybdenum hexafluoride]", "note": "It's held by a transfer of charge, with no bond, and so this depends on its coverage.", "r²SCAN+rVV10": -2.16, "rev-vdW-DF2": -1.77, "optB88-vdW": -2.03}, {"member": "MoOCl₄ [tetrachlorooxomolybdenum]", "note": "It's held by a transfer of charge, with no bond, and so this depends on its coverage.", "r²SCAN+rVV10": -2.57, "rev-vdW-DF2": -2.15, "optB88-vdW": -2.42}, {"member": "Ru(EtCp)₂ [bis(ethylcyclopentadienyl)ruthenium]", "r²SCAN+rVV10": -0.77, "rev-vdW-DF2": -0.65, "optB88-vdW": -0.89}]}, {"quantity": "the energy of the fastest reaction's top on the full layer, from the reactants, in eV"}, {"quantity": "the whole precursor's adsorption energy on the layer with one molecule missing, in eV", "methods_and_checks": ["Plane-wave PAW DFT on slabs in the DFT code. Learned potentials proposed the structures, r²SCAN+rVV10 converged them, and any other method is a single point on those. Energies have no zero-point terms. Each member has the fastest of its searched reactions, by transition-state theory at 250 °C and 10 Pa, so the sort can change along the series. A product can fall back until its by-product leaves, or until a further step uses it up, which is assumed to take a second. An H atom that splits off an arriving molecule on a metal is assumed not to return. The layer is one packing in a small periodic cell, on an ideal slab, and a missing molecule repeats in every cell. A real layer has a range of gaps, and boundaries and dirt, and can spread aside to make room. A co-reactant can also change it, as by hydrolysing a silane's remaining ligands. So these numbers don't say whether a real film grows. No barrier in a layer has been checked against a measurement. Forty cases on layers were searched again, from another seed and with twice the effort. In r²SCAN+rVV10, 76 bound states moved by 0.06 eV on average (5% of the binding), and three were lower by 0.2 to 0.9 eV. 126 reactions' tops moved by 0.15 eV (13% of their mean distance from the gas's level): 12 were lower by 0.2 to 1.3 eV, and 14 higher by 0.2 to 1.0. So the fastest rate at 250 °C moved over a hundredfold on 17 of 75 faces. Both searches share their potentials and their rules for sites, and can miss the same path. These are calculated steps on ideal slabs, and no forecast of whether or where a film grows, even where the methods agree. A rule that we built on such steps called 22 of 50 published cases of selective deposition rightly (44%), where always saying “no selectivity” gets 25."], "members": [{"member": "Hf(MeCp)₂Me(OMe) [methoxo(methyl)bis(methylcyclopentadienyl)hafnium]", "r²SCAN+rVV10": -1.02, "rev-vdW-DF2": -0.87, "optB88-vdW": -1.07}, {"member": "Hf(NEtMe)₄ [tetrakis(ethylmethylamido)hafnium]", "r²SCAN+rVV10": -0.86, "rev-vdW-DF2": -0.7, "optB88-vdW": -1.06}, {"member": "Hf(OtBu)₄ [tetrakis(tert-butoxo)hafnium]", "r²SCAN+rVV10": -1.02, "rev-vdW-DF2": -0.86, "optB88-vdW": -1.3}, {"member": "HfCl₄ [hafnium tetrachloride]", "r²SCAN+rVV10": -2.24, "rev-vdW-DF2": -1.9, "optB88-vdW": -2.07}, {"member": "HfCp(NMe₂)₃ [(cyclopentadienyl)tris(dimethylamido)hafnium]", "r²SCAN+rVV10": -0.86, "rev-vdW-DF2": -0.73, "optB88-vdW": -1.03}, {"member": "HfCp₂Me₂ [bis(cyclopentadienyl)dimethylhafnium]", "r²SCAN+rVV10": -0.87, "rev-vdW-DF2": -0.76, "optB88-vdW": -1.04}, {"member": "HfI₄ [hafnium tetraiodide]", "note": "It binds more strongly beyond a barrier to its entry.", "r²SCAN+rVV10": -1.29, "rev-vdW-DF2": -1.02, "optB88-vdW": -1.33}, {"member": "Mo(NtBu)₂(NMe₂)₂ [bis(tert-butylimido)bis(dimethylamido)molybdenum]", "r²SCAN+rVV10": -0.95, "rev-vdW-DF2": -0.8, "optB88-vdW": -1.16}, {"member": "MoCl₅ [molybdenum pentachloride]", "r²SCAN+rVV10": -4.8, "rev-vdW-DF2": -4.18, "optB88-vdW": -4.13}, {"member": "MoF₆ [molybdenum hexafluoride]", "note": "It's held by a transfer of charge, with no bond, and so this depends on its coverage. ", "r²SCAN+rVV10": -1.97, "rev-vdW-DF2": -1.6, "optB88-vdW": -1.87}, {"member": "MoOCl₄ [tetrachlorooxomolybdenum]", "r²SCAN+rVV10": -3.22, "rev-vdW-DF2": -2.09, "optB88-vdW": -2.14}, {"member": "Ru(EtCp)₂ [bis(ethylcyclopentadienyl)ruthenium]", "r²SCAN+rVV10": -0.92, "rev-vdW-DF2": -0.8, "optB88-vdW": -1.1}]}, {"quantity": "the energy of the fastest reaction's top on the layer with one molecule missing, from the reactants, in eV"}]}